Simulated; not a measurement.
{"formula": "Ta2NiTe6", "space_group": "C2/m", "property": "Bader charges", "method": {"name": "r²SCAN+rVV10, with Bader's analysis of the density", "program": "our DFT code", "known_error": "In our tests on over 100 crystals, our DFT code's and VASP's mean charges of an element differed by 0.01 e in the median, and by about 0.3 e at most, in perchlorates, where our DFT code's match a calculation with all the electrons."}, "notes": ["Sites are numbered by element in the order of the structure's list, and are given only where an element's atoms differ by 0.05 e or more.", "A Bader charge is not an oxidation state: in a salt it's usually smaller, and in an alloy it also counts how the atoms share the space.", "Our own script averages the atoms' charges, and gives any maximum of the density on a bond between two like atoms of a non-metal or metalloid to those atoms.", "Electrons between the atoms, as in an electride, count as an atom's unless the density has a maximum there.", "The values leave out spin–orbit coupling."], "values": {"mean_charges_e": {"Ni": 0.09, "Ta": 1.36, "Te": -0.47}, "charges_of_unlike_sites_e": {"Te1": -0.43, "Te2": -0.45, "Te3": -0.53}, "mean_basin_volumes_Å3": {"Ni": 15.4, "Ta": 15.4, "Te": 33.0}}, "structure": {"cell": {"a": 13.708, "b": 3.609, "c": 11.201, "beta": 118.3}, "sites": [["Ni", "2a", 0, 0, 0], ["Ta", "4i", 0.3275, 0, 0.7164], ["Te", "4i", -0.0017, 0, 0.2237], ["Te", "4i", 0.2068, 0, 0.1168], ["Te", "4i", 0.3386, 0, 0.4609]], "relaxed_in": "r²SCAN+rVV10", "starting_structure": "a guess, made by putting other elements into a structure that a learned potential had relaxed, and scaling its cell"}, "ground_state": {"method": "r²SCAN+rVV10", "program": "our DFT code", "energy_above_hull_meV_per_atom": 57, "magnetic_order": "none"}, "run_times": {"this_property": ["Our DFT code, r²SCAN+rVV10 single point with Bader charges (9 atoms, 400 k-points): 25 s on 16 vCPUs (AMD EPYC)."]}}